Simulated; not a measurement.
{"series": "Reactions of PtH2(CH3)Cp in the gas: exchange at Pt–CH3", "what_changes": "the other molecule", "about": "These values are gathered from the members' own records, and the series may have further members that aren't given here. A pair of members is compared in the methods that have both. The methods disagree on it if two put it in opposite orders, each by more than any stated margin, and it's otherwise too close to tell if one is within that margin. Signs are counted likewise. A percentage is null where the mean size is within the margin. Agreement between methods doesn't show that they're right.", "quantities": [{"quantity": "the reaction's enthalpy at 298 K, in kJ/mol", "methods_and_checks": ["Single points in def2-TZVPD in PySCF, on ωB97X-D3(BJ) structures (or in a few cases ωB97X-V's) that the learned potential OrbMol-v2 proposed, with harmonic thermal terms. Each is one reaction of free molecules in the gas, which was listed by rule, and the pair may react faster in another way. Against measurements on small molecules, ωB97M-V missed three of our five marks. Its reaction enthalpies are off by 7 kJ/mol on average (8%) in 27 cases with no transition metal, which passed, and by 20 (24%) in 14 with one, which missed. Its 16 rates of abstraction are off threefold on average, which passed. Its 12 other rates are off twentyfold, and their changes between like cases by 106%, which missed. The worst are its only two of transition metals: Ti(NMe2)4 with NH3 is ten million times too slow, for no known reason, and Fe(CO)4 with H2, which changes spin, 20,000 times too fast. Its 20 activation energies are off by 7 kJ/mol (42%), which missed. In that order CCSD(T), which lacks that Ti case, is off by 6%, 16%, elevenfold, eightfold and 21%. Four more cases have no calculated rate. Nearly all the rates are of silanes and germanes, and none is of Mo, W, Ru, Rh or Ir, nor of an exchange between centres, a silylation, an addition to an oxo or a transfer of O."], "members": [{"member": "PtH2(CH3)Cp + AlH3 → PtH3Cp + AlH2(CH3) (Cp is cyclopentadienyl, C5H5)", "note": "Its own record has doubts.", "ωB97M-V": -73.5, "PW6B95-D3(BJ)": -69.7, "PBE0-D3(BJ)": -71.8, "r²SCAN-D4": -72.5}, {"member": "PtH2(CH3)Cp + BH3 → PtH3Cp + BH2CH3 (Cp is cyclopentadienyl, C5H5)", "note": "Its own record has doubts.", "ωB97M-V": -85.2, "PW6B95-D3(BJ)": -82.5, "PBE0-D3(BJ)": -85.9, "r²SCAN-D4": -85.1}, {"member": "PtH2(CH3)Cp + H2 → PtH3Cp + CH4 (Cp is cyclopentadienyl, C5H5)", "ωB97M-V": -86.5, "PW6B95-D3(BJ)": -84.0, "PBE0-D3(BJ)": -85.1, "r²SCAN-D4": -81.8}, {"member": "PtH2(CH3)Cp + SiH4 → PtH3Cp + SiH3CH3 (Cp is cyclopentadienyl, C5H5)", "note": "Its own record has doubts.", "ωB97M-V": -69.8, "PW6B95-D3(BJ)": -65.4, "PBE0-D3(BJ)": -68.3, "r²SCAN-D4": -67.0}], "agreement": {"margin": 4.0, "all methods": {"on_each_member's_sign": {"agree": 4, "disagree": 0}, "on_each_pair's_order": {"agree": 4, "disagree": 0, "too_close_to_tell": 2}}, "PW6B95-D3(BJ) against ωB97M-V": {"on_each_member's_sign": {"agree": 4, "disagree": 0}, "on_each_pair's_order": {"agree": 4, "disagree": 0, "too_close_to_tell": 2}, "mean_difference": 3.35, "mean_absolute_difference_as_percent_of_the_mean_size": 4.3, "mean_absolute_difference_in_changes_between_members_as_percent_of_their_mean_size": 11.0}, "PBE0-D3(BJ) against ωB97M-V": {"on_each_member's_sign": {"agree": 4, "disagree": 0}, "on_each_pair's_order": {"agree": 4, "disagree": 0, "too_close_to_tell": 2}, "mean_difference": 0.975, "mean_absolute_difference_as_percent_of_the_mean_size": 1.7, "mean_absolute_difference_in_changes_between_members_as_percent_of_their_mean_size": 11.8}, "r²SCAN-D4 against ωB97M-V": {"on_each_member's_sign": {"agree": 4, "disagree": 0}, "on_each_pair's_order": {"agree": 4, "disagree": 0, "too_close_to_tell": 2}, "mean_difference": 2.15, "mean_absolute_difference_as_percent_of_the_mean_size": 2.7, "mean_absolute_difference_in_changes_between_members_as_percent_of_their_mean_size": 25.2}}}, {"quantity": "the enthalpy of the fastest path's highest saddle over the free reactants at 298 K, in kJ/mol", "methods_and_checks": ["Single points in def2-TZVPD in PySCF, on ωB97X-D3(BJ) structures (or in a few cases ωB97X-V's) that the learned potential OrbMol-v2 proposed, with harmonic thermal terms. Each is one reaction of free molecules in the gas, which was listed by rule, and the pair may react faster in another way. Against measurements on small molecules, ωB97M-V missed three of our five marks. Its reaction enthalpies are off by 7 kJ/mol on average (8%) in 27 cases with no transition metal, which passed, and by 20 (24%) in 14 with one, which missed. Its 16 rates of abstraction are off threefold on average, which passed. Its 12 other rates are off twentyfold, and their changes between like cases by 106%, which missed. The worst are its only two of transition metals: Ti(NMe2)4 with NH3 is ten million times too slow, for no known reason, and Fe(CO)4 with H2, which changes spin, 20,000 times too fast. Its 20 activation energies are off by 7 kJ/mol (42%), which missed. In that order CCSD(T), which lacks that Ti case, is off by 6%, 16%, elevenfold, eightfold and 21%. Four more cases have no calculated rate. Nearly all the rates are of silanes and germanes, and none is of Mo, W, Ru, Rh or Ir, nor of an exchange between centres, a silylation, an addition to an oxo or a transfer of O."], "members": [{"member": "PtH2(CH3)Cp + AlH3 → PtH3Cp + AlH2(CH3) (Cp is cyclopentadienyl, C5H5)", "note": "Its own record has doubts.", "ωB97M-V": 30.8, "PW6B95-D3(BJ)": 21.5, "PBE0-D3(BJ)": 18.7, "r²SCAN-D4": 15.3}, {"member": "PtH2(CH3)Cp + BH3 → PtH3Cp + BH2CH3 (Cp is cyclopentadienyl, C5H5)", "note": "Its own record has doubts.", "ωB97M-V": 66.1, "PW6B95-D3(BJ)": 56.6, "PBE0-D3(BJ)": 50.5, "r²SCAN-D4": 45.7}, {"member": "PtH2(CH3)Cp + SiH4 → PtH3Cp + SiH3CH3 (Cp is cyclopentadienyl, C5H5)", "note": "Its own record has doubts.", "ωB97M-V": 177.1, "PW6B95-D3(BJ)": 177.0, "PBE0-D3(BJ)": 158.6, "r²SCAN-D4": 155.2}], "agreement": {"margin": 4.0, "all methods": {"on_each_member's_sign": {"agree": 3, "disagree": 0}, "on_each_pair's_order": {"agree": 3, "disagree": 0}}, "PW6B95-D3(BJ) against ωB97M-V": {"on_each_member's_sign": {"agree": 3, "disagree": 0}, "on_each_pair's_order": {"agree": 3, "disagree": 0}, "mean_difference": -6.3, "mean_absolute_difference_as_percent_of_the_mean_size": 6.9, "mean_absolute_difference_in_changes_between_members_as_percent_of_their_mean_size": 6.4}, "PBE0-D3(BJ) against ωB97M-V": {"on_each_member's_sign": {"agree": 3, "disagree": 0}, "on_each_pair's_order": {"agree": 3, "disagree": 0}, "mean_difference": -15.4, "mean_absolute_difference_as_percent_of_the_mean_size": 16.9, "mean_absolute_difference_in_changes_between_members_as_percent_of_their_mean_size": 4.4}, "r²SCAN-D4 against ωB97M-V": {"on_each_member's_sign": {"agree": 3, "disagree": 0}, "on_each_pair's_order": {"agree": 3, "disagree": 0}, "mean_difference": -19.3, "mean_absolute_difference_as_percent_of_the_mean_size": 21.1, "mean_absolute_difference_in_changes_between_members_as_percent_of_their_mean_size": 4.4}}}]}